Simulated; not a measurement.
{"material": "I4₁/amd LuVO₄(110) on Pnma CaSc₂O₄(001)", "family": "junctions of semiconductors and insulators", "design": {"substrate": "CaSc2O4", "film": "LuVO4", "fit": 1}, "method": "One abrupt interface between two stoichiometric slabs in vacuum, at 0 K, with the film strained to the substrate. Indices are on the axes of each space group's standard setting. Each crystal was relaxed beforehand in r²SCAN+rVV10 in VASP. The learned potential PET-MAD ranked its faces and endings, and with D3 chose the arrangement, and but for magnetic metals and some other magnets set the film's thinning and inner displacements and each slab's far face, which DFT holds as they are. r²SCAN+rVV10 in our DFT code (PAW, 480 eV, dipole correction) relaxed up to 6 Å on each side of the interface, and the same atoms of each slab alone, for up to three pairs of endings. The values are those of the pair with the highest work of separation less the cost of its two cuts, which is the potential's less what the bare slabs gain in DFT. Band edges are those of the unstrained bulk crystals in HSE06, plus any spin–orbit shift from r²SCAN in VASP, lined up by the atoms' potentials in each slab's middle, and followed to the interface along any field there.", "check_against_measurements": {"summary": "The valence offsets were compared with published measurements on 103 pairs, whatever face was measured, and the conduction offsets on 40, many of them derived from measured gaps. They were 0.91 and 0.93 eV off (root mean square). Half of the valence offsets were within 0.38 eV, but 19 missed by over 1 eV, and the worst by 3.9 eV. Sorted afterwards, those with a face that is said to be made neutral by a partly filled plane, or with a warning of a field, did no better than predicting no change, and those with a gap of over 6 eV were about 1.2 eV off. The work and the dipole are unchecked. About a fifth of the library was added after this comparison: most of its magnets, ordered alloys and semimetals, every crystal of over 24 atoms, and those with Pr, Nd or a noble gas.", "properties": {"valence offset": {"bar": "missed, with a mean error in a change of 0.92 eV, against a bar of 0.35 and 1.76 for predicting no change", "least_change_taken_as_resolved": "0.95 eV"}, "conduction offset": {"bar": "missed, with a mean error in a change of 0.70 eV, against a bar of 0.35 and 1.42 for predicting no change", "least_change_taken_as_resolved": "0.95 eV"}}}, "known_limit": "Where our DFT code holds a lanthanide's 4f shell in the core, it uses pslibrary's PAW files with an added f projector. That projector was set by agreement with VASP, so a repeat in VASP isn't wholly independent.", "warnings": ["The 4f electrons of Lu are held in the core, as for a trivalent atom, by pslibrary's PAW files with an added f projector that was set by agreement with VASP.", "Only those faces of CaSc₂O₄ that have small cells were tried, so it may have one of lower energy.", "Nothing tests how far the two crystals would react in time, or whether this interface could be grown. Other faces, endings or oxygen contents can give very different values."], "caution": "Some of these results are doubtful; see the notes after them.", "substrate": {"formula": "CaSc2O4", "space_group": "Pnma", "lattice_lengths_A": [9.422, 3.139, 11.103], "face": "(001)", "cells_in_the_ending": 1, "outer_planes_before_relaxing": "O, CaO at 0.6 Å, Sc₂ at 1.2 Å, O at 1.6 Å", "on_the_relaxed_bare_face": "each element's outermost atom lies at a depth of 0.0 Å for O, 0.8 Å for Ca and 0.9 Å for Sc", "hse06_gap_eV": 5.2, "r2scan_rvv10_gap_without_spin_orbit_coupling_eV": 3.99, "spin_orbit_coupling_included": false, "bare_ionisation_energy_eV": 6.77, "bare_electron_affinity_eV": 1.58}, "film": {"formula": "LuVO4", "space_group": "I4_1/amd", "lattice_lengths_A": [6.945, 6.945, 6.195], "face": "(110)", "cells_in_the_ending": 1, "outer_planes_before_relaxing": "O₂, LuV at 0.9 Å, O₂ at 1.9 Å, O₂ at 2.5 Å", "on_the_relaxed_bare_face": "each element's outermost atom lies at a depth of 0.0 Å for O, 0.9 Å for V and 1.1 Å for Lu", "note": "The lattice lengths are the unstrained crystal's, and the bare levels the strained film's.", "hse06_gap_eV": 4.42, "r2scan_rvv10_gap_without_spin_orbit_coupling_eV": 3.26, "spin_orbit_coupling_included": true, "bare_ionisation_energy_eV": 8.77, "bare_electron_affinity_eV": 4.35}, "fit": "2 cells of LuVO₄(110) on 2 of CaSc₂O₄(001), with [001] along [010], in 59.2 Å² and 208 atoms; the film is strained by +1.4% and −4.1% in the plane and +2.4% along its normal", "values": {"valence_offset_eV": -0.6, "conduction_offset_eV": -1.37, "work_of_separation_J_per_m2": 1.52, "shortest_distance_across_A": 1.8, "interface_dipole_eV": 1.4, "alignment": "staggered (type II), with the lower conduction edge in LuVO₄ and the higher valence edge in CaSc₂O₄"}, "standard_errors": {}, "definitions": {"valence_offset_eV": "The film's valence edge less the substrate's.", "conduction_offset_eV": "The film's conduction edge less the substrate's.", "work_of_separation_J_per_m2": "The energy to part the interface into two relaxed slabs, with the film still strained.", "shortest_distance_across_A": "The shortest distance between an atom of the substrate and one of the film.", "interface_dipole_eV": "How far joining raises the film's levels against the substrate's, from where a common vacuum level puts them."}, "search": ["the learned potential PET-MAD, with D3's dispersion, relaxed 32 placings, and has a work of separation of 1.56 J/m² for this one", "CaSc₂O₄ ends, before relaxing and in one cell of its face, in O, CaO at 0.6 Å, Sc₂ at 1.2 Å, O at 1.6 Å", "LuVO₄ ends, before relaxing and in one cell of its face, in O₂, LuV at 0.9 Å, O₂ at 1.9 Å, O₂ at 2.5 Å"], "other_endings": [], "bonding": "shortest distance across 1.80 Å (V–O, the film's atom first); contacts within 1.17 times their covalent radii and 0.7 Å of both atoms' shortest: V–O 1.7 per nm² at 1.80 Å, O–Ca 8.5 per nm² at 2.13–2.51 Å, O–Sc 3.4 per nm² at 2.18–2.23 Å, Lu–O 3.4 per nm² at 2.19–2.36 Å", "structure": {"cell_A": [[6.279, 0.0, 0.0], [0.0, 9.422, 0.0], [0.0, 0.0, 56.0]], "symbols": "O O Ca Sc Sc O O O O Sc Sc Ca O O O O Ca Sc Sc O O O O Sc Sc Ca O O O O Ca Sc Sc O O O O Sc Sc Ca O O O O Ca Sc Sc O O O O Sc Sc Ca O O O O Ca Sc Sc O O O O Sc Sc Ca O O O O Ca Sc Sc O O O O Sc Sc Ca O O O O Ca Sc Sc O O O O Sc Sc Ca O O O O Ca Sc Sc O O O O Sc Sc Ca O O O O Lu V O O O O Lu V O O O O Lu V O O O O Lu V O O O O Lu V O O O O Lu V O O O O Lu V O O O O Lu V O O O O Lu V O O O O Lu V O O O O Lu V O O O O Lu V O O O O Lu V O O O O Lu V O O O O Lu V O O O O Lu V O O", "substrate_atoms": 112, "positions_from_the_learned_potential_A": [[2.36, 0.22, 7.15], [0.79, 6.76, 7.73], [2.36, 2.31, 7.9], [2.36, 5.64, 8.21], [0.79, 8.82, 8.06], [0.79, 4.05, 8.26], [0.79, 1.34, 9.25], [2.36, 8.34, 9.68], [2.36, 5.46, 10.2], [2.36, 0.75, 10.6], [0.79, 4.04, 10.61], [0.78, 7.19, 10.99], [2.36, 2.82, 11.29], [0.79, 0.24, 11.81], [0.78, 4.91, 12.5], [2.35, 7.46, 12.98], [0.78, 2.41, 13.2], [0.78, 8.75, 13.65], [2.35, 5.46, 13.71], [2.35, 0.75, 14.05], [2.35, 3.54, 14.64], [0.78, 5.88, 15.16], [0.78, 8.67, 15.74], [0.78, 3.96, 16.09], [2.35, 0.67, 16.14], [2.35, 7.01, 16.6], [0.78, 1.96, 16.81], [2.35, 4.51, 17.3], [2.35, 9.23, 18.05], [0.78, 6.67, 18.53], [2.35, 2.3, 18.75], [2.35, 5.38, 19.2], [0.78, 8.67, 19.26], [0.78, 3.96, 19.61], [0.78, 1.17, 20.19], [2.35, 8.25, 20.71], [2.35, 5.47, 21.29], [2.35, 0.75, 21.64], [0.78, 4.04, 21.7], [0.78, 7.12, 22.15], [2.35, 2.75, 22.37], [0.78, 0.2, 22.85], [0.77, 4.88, 23.61], [2.36, 7.46, 24.09], [0.79, 2.43, 24.34], [0.79, 8.75, 24.73], [2.34, 5.47, 24.82], [2.39, 0.78, 25.08], [2.37, 3.57, 25.75], [0.74, 5.87, 26.21], [0.78, 8.76, 26.77], [0.75, 3.98, 27.2], [2.38, 0.75, 27.12], [2.32, 7.07, 27.67], [0.88, 2.01, 27.47], [2.26, 4.53, 28.38], [5.5, 0.22, 7.15], [3.93, 6.76, 7.73], [5.5, 2.31, 7.9], [5.5, 5.64, 8.21], [3.93, 8.82, 8.06], [3.93, 4.05, 8.26], [3.93, 1.34, 9.25], [5.49, 8.34, 9.68], [5.5, 5.46, 10.2], [5.5, 0.75, 10.6], [3.93, 4.04, 10.61], [3.92, 7.19, 10.99], [5.49, 2.82, 11.29], [3.93, 0.24, 11.81], [3.92, 4.91, 12.5], [5.49, 7.46, 12.98], [3.92, 2.41, 13.2], [3.92, 8.75, 13.65], [5.49, 5.46, 13.71], [5.49, 0.75, 14.05], [5.49, 3.54, 14.64], [3.92, 5.88, 15.16], [3.92, 8.67, 15.74], [3.92, 3.96, 16.09], [5.49, 0.67, 16.14], [5.49, 7.01, 16.6], [3.92, 1.96, 16.81], [5.49, 4.51, 17.3], [5.49, 9.23, 18.05], [3.92, 6.67, 18.53], [5.49, 2.3, 18.75], [5.49, 5.38, 19.2], [3.92, 8.67, 19.26], [3.92, 3.96, 19.61], [3.92, 1.17, 20.19], [5.49, 8.25, 20.71], [5.49, 5.47, 21.29], [5.49, 0.75, 21.64], [3.92, 4.04, 21.7], [3.92, 7.12, 22.15], [5.49, 2.75, 22.37], [3.92, 0.2, 22.85], [3.91, 4.9, 23.6], [5.49, 7.46, 24.08], [3.93, 2.44, 24.28], [3.95, 8.77, 24.75], [5.47, 5.46, 24.84], [5.5, 0.8, 25.06], [5.42, 3.55, 25.83], [3.92, 5.85, 26.28], [3.99, 8.76, 26.83], [3.81, 3.91, 27.24], [5.56, 0.88, 27.11], [5.49, 7.13, 27.65], [3.92, 1.9, 27.95], [5.42, 4.46, 28.74], [1.65, 3.61, 48.85], [1.04, 6.84, 48.85], [6.06, 2.87, 47.77], [6.06, 7.59, 48.0], [1.84, 1.88, 47.03], [0.85, 8.58, 47.03], [5.59, 1.46, 46.23], [3.38, 9.01, 46.24], [1.35, 0.52, 45.38], [4.49, 0.52, 45.32], [5.57, 9.02, 44.41], [3.39, 1.43, 44.41], [1.83, 8.5, 43.72], [0.86, 1.96, 43.72], [6.06, 7.58, 42.8], [6.05, 2.87, 42.78], [1.81, 6.68, 41.85], [0.89, 3.77, 41.84], [2.45, 1.42, 41.22], [0.24, 9.04, 41.22], [4.48, 0.52, 40.27], [1.34, 0.52, 40.28], [2.45, 9.11, 39.3], [0.23, 1.35, 39.31], [1.81, 3.71, 38.73], [0.88, 6.75, 38.74], [6.06, 2.87, 37.77], [6.05, 7.58, 37.75], [1.81, 1.97, 36.82], [0.89, 8.48, 36.81], [5.59, 1.42, 36.19], [3.38, 9.04, 36.19], [1.34, 0.52, 35.24], [4.48, 0.52, 35.25], [5.57, 9.02, 34.33], [3.4, 1.44, 34.29], [1.88, 8.44, 33.75], [0.83, 1.92, 33.57], [6.06, 7.5, 32.76], [6.0, 2.85, 32.66], [1.88, 6.57, 31.95], [0.84, 3.78, 31.8], [2.02, 1.64, 30.75], [0.7, 8.91, 31.42], [4.0, 0.82, 30.1], [1.1, 0.32, 30.08], [2.39, 9.14, 29.09], [5.87, 0.4, 29.2], [4.79, 8.32, 48.85], [4.18, 2.13, 48.85], [2.92, 7.58, 47.77], [2.92, 2.87, 48.0], [4.98, 6.59, 47.03], [3.99, 3.87, 47.03], [2.45, 6.17, 46.23], [0.24, 4.3, 46.24], [4.49, 5.23, 45.38], [1.35, 5.23, 45.32], [2.44, 4.31, 44.41], [0.25, 6.14, 44.41], [4.97, 3.78, 43.72], [4.0, 6.67, 43.72], [2.92, 2.87, 42.8], [2.91, 7.58, 42.78], [4.95, 1.97, 41.85], [4.03, 8.48, 41.84], [5.59, 6.13, 41.22], [3.38, 4.33, 41.22], [1.34, 5.23, 40.27], [4.48, 5.23, 40.28], [5.59, 4.4, 39.3], [3.37, 6.06, 39.31], [4.95, 8.42, 38.73], [4.02, 2.04, 38.74], [2.92, 7.58, 37.77], [2.91, 2.87, 37.75], [4.95, 6.68, 36.82], [4.03, 3.77, 36.81], [2.45, 6.13, 36.19], [0.24, 4.33, 36.19], [4.48, 5.23, 35.24], [1.34, 5.23, 35.25], [2.42, 4.32, 34.29], [0.22, 6.13, 34.37], [4.94, 3.77, 33.6], [4.07, 6.73, 33.62], [2.84, 2.9, 32.66], [2.95, 7.64, 32.71], [4.83, 2.0, 31.69], [3.97, 8.61, 31.7], [5.63, 5.86, 31.27], [3.41, 4.33, 30.95], [1.42, 5.32, 30.25], [4.57, 5.28, 30.1], [0.73, 6.87, 29.13], [3.8, 6.6, 29.41]], "relaxed_positions_A": [[2.36, 0.22, 7.15], [0.79, 6.76, 7.73], [2.36, 2.31, 7.9], [2.36, 5.64, 8.21], [0.79, 8.82, 8.06], [0.79, 4.05, 8.26], [0.79, 1.34, 9.25], [2.36, 8.34, 9.68], [2.36, 5.46, 10.2], [2.36, 0.75, 10.6], [0.79, 4.04, 10.61], [0.78, 7.19, 10.99], [2.36, 2.82, 11.29], [0.79, 0.24, 11.81], [0.78, 4.91, 12.5], [2.35, 7.46, 12.98], [0.78, 2.41, 13.2], [0.78, 8.75, 13.65], [2.35, 5.46, 13.71], [2.35, 0.75, 14.05], [2.35, 3.54, 14.64], [0.78, 5.88, 15.16], [0.78, 8.67, 15.74], [0.78, 3.96, 16.09], [2.35, 0.67, 16.14], [2.35, 7.01, 16.6], [0.78, 1.96, 16.81], [2.35, 4.51, 17.3], [2.35, 9.23, 18.05], [0.78, 6.67, 18.53], [2.35, 2.3, 18.75], [2.35, 5.38, 19.2], [0.78, 8.67, 19.26], [0.78, 3.96, 19.61], [0.78, 1.17, 20.19], [2.35, 8.25, 20.71], [2.35, 5.47, 21.29], [2.35, 0.75, 21.64], [0.78, 4.04, 21.7], [0.78, 7.12, 22.15], [2.35, 2.75, 22.37], [0.78, 0.2, 22.85], [0.77, 4.87, 23.63], [2.37, 7.46, 24.1], [0.79, 2.43, 24.33], [0.79, 8.76, 24.73], [2.34, 5.47, 24.83], [2.39, 0.78, 25.08], [2.37, 3.57, 25.78], [0.74, 5.86, 26.23], [0.78, 8.77, 26.78], [0.76, 3.98, 27.22], [2.38, 0.76, 27.12], [2.32, 7.08, 27.67], [0.87, 2.01, 27.51], [2.27, 4.54, 28.4], [5.5, 0.22, 7.15], [3.93, 6.76, 7.73], [5.5, 2.31, 7.9], [5.5, 5.64, 8.21], [3.93, 8.82, 8.06], [3.93, 4.05, 8.26], [3.93, 1.34, 9.25], [5.49, 8.34, 9.68], [5.5, 5.46, 10.2], [5.5, 0.75, 10.6], [3.93, 4.04, 10.61], [3.92, 7.19, 10.99], [5.49, 2.82, 11.29], [3.93, 0.24, 11.81], [3.92, 4.91, 12.5], [5.49, 7.46, 12.98], [3.92, 2.41, 13.2], [3.92, 8.75, 13.65], [5.49, 5.46, 13.71], [5.49, 0.75, 14.05], [5.49, 3.54, 14.64], [3.92, 5.88, 15.16], [3.92, 8.67, 15.74], [3.92, 3.96, 16.09], [5.49, 0.67, 16.14], [5.49, 7.01, 16.6], [3.92, 1.96, 16.81], [5.49, 4.51, 17.3], [5.49, 9.23, 18.05], [3.92, 6.67, 18.53], [5.49, 2.3, 18.75], [5.49, 5.38, 19.2], [3.92, 8.67, 19.26], [3.92, 3.96, 19.61], [3.92, 1.17, 20.19], [5.49, 8.25, 20.71], [5.49, 5.47, 21.29], [5.49, 0.75, 21.64], [3.92, 4.04, 21.7], [3.92, 7.12, 22.15], [5.49, 2.75, 22.37], [3.92, 0.2, 22.85], [3.91, 4.9, 23.61], [5.5, 7.46, 24.1], [3.93, 2.44, 24.27], [3.95, 8.77, 24.74], [5.47, 5.46, 24.85], [5.5, 0.81, 25.06], [5.42, 3.54, 25.85], [3.92, 5.84, 26.3], [4.0, 8.77, 26.83], [3.81, 3.92, 27.26], [5.56, 0.88, 27.1], [5.5, 7.13, 27.66], [3.92, 1.89, 27.97], [5.43, 4.46, 28.78], [1.64, 3.62, 48.77], [1.03, 6.86, 48.76], [6.05, 2.89, 47.68], [6.05, 7.6, 47.91], [1.83, 1.9, 46.94], [0.84, 8.6, 46.95], [5.58, 1.47, 46.14], [3.37, 9.02, 46.15], [1.34, 0.54, 45.29], [4.47, 0.53, 45.24], [5.56, 9.04, 44.32], [3.38, 1.44, 44.32], [1.81, 8.51, 43.63], [0.85, 1.97, 43.63], [6.05, 7.6, 42.71], [6.04, 2.89, 42.7], [1.79, 6.7, 41.76], [0.87, 3.79, 41.76], [2.44, 1.43, 41.14], [0.22, 9.05, 41.13], [4.47, 0.53, 40.18], [1.33, 0.53, 40.2], [2.44, 9.12, 39.21], [0.22, 1.37, 39.22], [1.8, 3.72, 38.65], [0.87, 6.77, 38.65], [6.05, 2.89, 37.68], [6.04, 7.6, 37.67], [1.79, 1.98, 36.73], [0.87, 8.5, 36.73], [5.58, 1.43, 36.11], [3.36, 9.05, 36.1], [1.33, 0.53, 35.15], [4.47, 0.53, 35.17], [5.58, 9.04, 34.24], [3.37, 1.45, 34.21], [1.87, 8.45, 33.72], [0.83, 1.94, 33.52], [6.04, 7.51, 32.71], [5.98, 2.85, 32.62], [1.85, 6.59, 31.92], [0.82, 3.77, 31.75], [2.05, 1.63, 30.76], [0.71, 8.9, 31.41], [4.0, 0.82, 30.08], [1.09, 0.32, 30.08], [2.4, 9.15, 29.09], [5.86, 0.39, 29.21], [4.78, 8.34, 48.77], [4.17, 2.15, 48.76], [2.91, 7.6, 47.68], [2.91, 2.89, 47.91], [4.97, 6.61, 46.94], [3.98, 3.88, 46.95], [2.44, 6.18, 46.14], [0.23, 4.31, 46.15], [4.48, 5.25, 45.29], [1.33, 5.24, 45.24], [2.42, 4.33, 44.32], [0.24, 6.15, 44.32], [4.95, 3.8, 43.63], [3.99, 6.68, 43.63], [2.91, 2.89, 42.71], [2.9, 7.6, 42.7], [4.93, 1.98, 41.76], [4.01, 8.5, 41.76], [5.58, 6.14, 41.14], [3.36, 4.34, 41.13], [1.33, 5.24, 40.18], [4.47, 5.24, 40.2], [5.58, 4.41, 39.21], [3.36, 6.08, 39.22], [4.94, 8.43, 38.65], [4.01, 2.06, 38.65], [2.91, 7.6, 37.68], [2.9, 2.89, 37.67], [4.93, 6.7, 36.73], [4.01, 3.79, 36.73], [2.44, 6.14, 36.11], [0.22, 4.34, 36.1], [4.47, 5.24, 35.15], [1.33, 5.24, 35.17], [2.42, 4.34, 34.2], [0.2, 6.15, 34.29], [4.93, 3.78, 33.57], [4.06, 6.74, 33.57], [2.8, 2.9, 32.6], [2.94, 7.66, 32.66], [4.79, 2.02, 31.65], [3.99, 8.6, 31.65], [5.63, 5.87, 31.26], [3.37, 4.36, 30.97], [1.4, 5.33, 30.24], [4.55, 5.28, 30.11], [0.74, 6.88, 29.14], [3.8, 6.61, 29.42]], "largest_force_eV_per_A": 0.011}, "notes_on_the_results": {"warnings": ["The joined cell has rearranged, moving an atom of O in LuVO₄ by 2.9 Å, and another search could end elsewhere.", "The crystals have begun to react or mix, and the values include that. These atoms have lost at least half of their shortest bonds to their own crystal, and are bonded to the other: 1 O of LuVO₄ (from V to Ca)."]}, "run_times": ["structure search with the learned potential PET-MAD and D3 (208 atoms): 473 s on 16 vCPUs (AMD EPYC).", "r²SCAN+rVV10 potentials and edges of a bulk crystal in our DFT code (28 atoms): 17 s on 16 vCPUs (Intel Xeon).", "HSE06 band edges of a bulk crystal in our DFT code (28 atoms): 17 s on 60 vCPUs (AMD EPYC).", "r²SCAN+rVV10 potentials and edges of a bulk crystal in our DFT code (12 atoms): 6 s on 16 vCPUs (AMD EPYC).", "HSE06 band edges of a bulk crystal in our DFT code (12 atoms): 53 s on 16 vCPUs (AMD EPYC).", "r²SCAN+rVV10 relaxation of a slab in our DFT code, 3 runs (96 to 208 atoms): 781 to 9,872 s each on 16 vCPUs (Intel Xeon).", "r²SCAN+rVV10 single point of a slab in our DFT code, 2 runs (96 to 208 atoms): 130 to 2,859 s each on 16 vCPUs (AMD EPYC, Intel Xeon).", "r²SCAN+rVV10 relaxation of a slab in our DFT code (112 atoms): 164 s on 16 vCPUs (Intel Xeon).", "r²SCAN+rVV10 single point of a slab in our DFT code (112 atoms): 94 s on 16 vCPUs (Intel Xeon)."]}